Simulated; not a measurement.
{"material": "Pm-3m HfRu(110) on Fd-3m Ge(110)", "family": "metals on semiconductors and insulators", "design": {"substrate": "Ge", "film": "HfRu", "fit": 1}, "method": "One abrupt interface between two stoichiometric slabs in vacuum, at 0 K, with the film strained to the substrate. Indices are on the axes of each space group's standard setting. Each crystal was relaxed beforehand in r²SCAN+rVV10 in VASP. The learned potential PET-MAD ranked its faces and endings, and with D3 chose the arrangement, and but for magnetic metals and some other magnets set the film's thinning and inner displacements and each slab's far face, which DFT holds as they are. r²SCAN+rVV10 in our DFT code (PAW, 480 eV, dipole correction) relaxed up to 6 Å on each side of the interface, and the same atoms of each slab alone, for up to three pairs of endings. The values are those of the pair with the highest work of separation less the cost of its two cuts, which is the potential's less what the bare slabs gain in DFT. Band edges are those of the unstrained bulk crystals in HSE06, plus any spin–orbit shift from r²SCAN in VASP, lined up by the atoms' potentials in each slab's middle, and followed to the interface along any field there.", "check_against_measurements": {"summary": "The barriers were compared with published measurements on 249 pairs, whatever face was measured and with a pair's two barriers related by its measured gap, and were 0.45 eV off for electrons and 0.53 for holes (root mean square), with the largest misses on wide gaps. Their differences between two substrates under one metal beat predicting none, though for electrons only narrowly without the gaps of over 5 eV, but those between two metals on one substrate didn't: they were 0.44 eV off against 0.38, though 70% of those measured at 0.2 eV or more had the right sign. The works were compared with those of 62 pairs, mostly from liquid drops on ceramics or glass and then raised by 28% (the median by which the solid metals' calculated surface energies exceed their liquids' measured surface tensions), and were 0.76 J/m² too high on average, most of all on nitrides, SiC and diamond, and their differences were worse than predicting none (1.04 against 0.54 J/m²). The dipole is unchecked. Where two metals' barriers were calculated to differ by 0.65 eV or more, the measured difference was typically a third of that, so a ranking of metals is the calculation's, and may not hold in real contacts. The 25 electron barriers that were calculated at 0.6 eV or less, with 1.5 eV or more for holes, were 0.5 eV too low on average. About a fifth of the library was added after this comparison: most of its magnets, ordered alloys and semimetals, every crystal of over 24 atoms, and those with Pr, Nd or a noble gas. Eleven electron barriers with those metals, seven of them Cr's, were then 0.77 eV off, or 0.43 without Cr on BN, which was 2.2 eV too low. Three more were stopped unfinished.", "properties": {"electron barrier": {"bar": "missed, with an error in a change of substrate of 0.63 eV, against a bar of 0.40 and 1.31 for predicting no change", "least_change_taken_as_resolved": "0.65 eV"}, "hole barrier": {"bar": "missed, with an error in a change of substrate of 0.80 eV, against a bar of 0.40 and 1.71 for predicting no change", "least_change_taken_as_resolved": "0.8 eV"}}, "failed": {"a barrier's change between two metals on one substrate": "an error of 0.44 eV, against a bar of 0.40 and 0.38 for predicting no change", "work of separation": "an error in a change of 1.04 J/m², against a bar of 0.45 and 0.54 for predicting no change"}}, "known_limit": "Against measurements of liquid metals on crystals with a gap, this method's works of separation did worse than predicting no change. They are those of ideal, clean faces, and can be many times the measured ones, above all on diamond, SiC and nitrides. Our DFT code often warns that a k-mesh, which is shifted off Γ, lacks the crystal's symmetry. For 107 bulk crystals with that warning, the HSE06 gaps were within 0.1 eV of VASP's. Its effect on the slabs is untested.", "warnings": ["Nothing tests how far the two crystals would react in time, or whether this interface could be grown. Other faces, endings or oxygen contents can give very different values."], "caution": "Some of these results are doubtful; see the notes after them.", "substrate": {"formula": "Ge", "space_group": "Fd-3m", "lattice_lengths_A": [5.658, 5.658, 5.658], "face": "(110)", "cells_in_the_ending": 1, "outer_planes_before_relaxing": "Ge₂, Ge₂ at 2.0 Å", "hse06_gap_eV": 0.67, "r2scan_rvv10_gap_without_spin_orbit_coupling_eV": 0.44, "spin_orbit_coupling_included": true, "bare_ionisation_energy_eV": 4.77, "bare_electron_affinity_eV": 4.1}, "film": {"formula": "HfRu", "space_group": "Pm-3m", "lattice_lengths_A": [3.219, 3.219, 3.219], "face": "(110)", "cells_in_the_ending": 1, "outer_planes_before_relaxing": "HfRu, HfRu at 2.3 Å", "on_the_relaxed_bare_face": "each element's outermost atom lies at a depth of 0.0 Å for Hf and 0.2 Å for Ru", "note": "The lattice lengths are the unstrained crystal's, and the bare levels the strained film's.", "bare_work_function_eV": 4.43}, "fit": "3 cells of HfRu(110) on 2 of Ge(110), with [1-11] along [001], in 45.3 Å² and 84 atoms; the film is strained by +1.5% and +1.5% in the plane and −1.0% along its normal", "values": {"electron_barrier_eV": 0.52, "hole_barrier_eV": 0.15, "work_of_separation_J_per_m2": 3.31, "shortest_distance_across_A": 2.51, "interface_dipole_eV": -0.19}, "standard_errors": {}, "definitions": {"electron_barrier_eV": "The substrate's conduction edge less the Fermi level.", "hole_barrier_eV": "The Fermi level less the substrate's valence edge.", "work_of_separation_J_per_m2": "The energy to part the interface into two relaxed slabs, with the film still strained.", "shortest_distance_across_A": "The shortest distance between an atom of the substrate and one of the film.", "interface_dipole_eV": "How far joining raises the film's levels against the substrate's, from where a common vacuum level puts them."}, "search": ["the learned potential PET-MAD, with D3's dispersion, relaxed 32 placings, and has a work of separation of 3.34 J/m² for this one", "Ge ends, before relaxing and in one cell of its face, in Ge₂, Ge₂ at 2.0 Å", "HfRu ends, before relaxing and in one cell of its face, in HfRu, HfRu at 2.3 Å", "the far face of Ge, away from the interface, is capped with hydrogen, which the count of atoms includes"], "other_endings": [], "bonding": "shortest distance across 2.51 Å (Ru–Ge, the film's atom first); contacts within 1.17 times their covalent radii and 0.7 Å of both atoms' shortest: Ru–Ge 8.8 per nm² at 2.51–2.61 Å, Hf–Ge 17.7 per nm² at 2.81–3.12 Å", "structure": {"cell_A": [[0.0, 5.658, 0.0], [-8.002, 0.0, 0.0], [0.0, 0.0, 48.0]], "symbols": "Ge Ge Ge Ge Ge Ge Ge Ge Ge Ge Ge Ge Ge Ge Ge Ge Ge Ge Ge Ge Ge Ge H H Ge Ge Ge Ge Ge Ge Ge Ge Ge Ge Ge Ge Ge Ge Ge Ge Ge Ge Ge Ge Ge Ge H H Hf Ru Hf Ru Hf Ru Hf Ru Hf Ru Hf Ru Hf Ru Hf Ru Hf Ru Hf Ru Hf Ru Hf Ru Hf Ru Hf Ru Hf Ru Hf Ru Hf Ru Hf Ru", "substrate_atoms": 48, "positions_from_the_learned_potential_A": [[-2.0, 4.23, 7.88], [-4.0, 2.85, 7.88], [-4.0, 1.42, 9.85], [-2.0, 0.0, 9.85], [-2.0, 4.25, 11.85], [-4.0, 2.83, 11.85], [-4.0, 1.41, 13.85], [-2.0, 5.66, 13.85], [-2.0, 4.24, 15.85], [-4.0, 2.83, 15.85], [-4.0, 1.41, 17.85], [-2.0, 0.0, 17.85], [-2.0, 4.24, 19.85], [-4.0, 2.83, 19.85], [-4.0, 1.41, 21.85], [-2.0, 5.66, 21.85], [-2.0, 4.24, 23.85], [-4.0, 2.83, 23.85], [-4.0, 1.41, 25.84], [-2.01, 5.66, 25.84], [-1.99, 4.41, 27.93], [-4.01, 2.66, 27.93], [-2.0, 5.14, 6.63], [-3.99, 1.94, 6.63], [-6.0, 4.23, 7.88], [-8.0, 2.85, 7.88], [-8.0, 1.42, 9.85], [-6.0, 0.0, 9.85], [-6.0, 4.25, 11.85], [-8.0, 2.83, 11.85], [0.0, 1.41, 13.85], [-6.0, 5.66, 13.85], [-6.0, 4.24, 15.85], [0.0, 2.83, 15.85], [0.0, 1.41, 17.85], [-6.0, 0.0, 17.85], [-6.0, 4.24, 19.85], [0.0, 2.83, 19.85], [0.0, 1.41, 21.85], [-6.0, 5.66, 21.85], [-6.0, 4.25, 23.85], [-0.0, 2.82, 23.85], [-8.0, 1.4, 25.84], [-6.0, 0.01, 25.84], [-6.01, 4.27, 27.83], [-8.0, 2.79, 27.83], [-6.0, 5.14, 6.63], [-7.99, 1.94, 6.63], [-5.68, 2.6, 41.37], [-0.34, 1.65, 41.17], [-7.01, 0.71, 39.12], [-7.01, 3.54, 39.08], [-5.68, 2.6, 36.82], [-0.35, 1.65, 36.82], [-7.01, 0.71, 34.56], [-7.01, 3.54, 34.57], [-5.68, 2.6, 32.27], [-0.33, 1.66, 32.28], [-7.01, 0.71, 29.91], [-7.01, 3.53, 30.13], [-0.34, 4.48, 41.37], [-3.01, 3.53, 41.17], [-1.68, 2.59, 39.12], [-1.68, 5.43, 39.08], [-0.35, 4.48, 36.82], [-3.01, 3.54, 36.82], [-1.67, 2.6, 34.57], [-1.68, 5.43, 34.57], [-0.34, 4.47, 32.27], [-3.01, 3.54, 32.3], [-1.73, 2.51, 29.99], [-1.64, 5.43, 30.17], [-3.01, 0.71, 41.37], [-5.68, 5.42, 41.17], [-4.34, 4.48, 39.12], [-4.35, 1.65, 39.08], [-3.01, 0.71, 36.82], [-5.68, 5.42, 36.82], [-4.35, 4.48, 34.57], [-4.35, 1.65, 34.57], [-3.01, 0.71, 32.31], [-5.69, 5.42, 32.28], [-4.29, 4.57, 29.99], [-4.38, 1.64, 30.17]], "relaxed_positions_A": [[-2.0, 4.23, 7.88], [-4.0, 2.85, 7.88], [-4.0, 1.42, 9.85], [-2.0, 0.0, 9.85], [-2.0, 4.25, 11.85], [-4.0, 2.83, 11.85], [-4.0, 1.41, 13.85], [-2.0, 5.66, 13.85], [-2.0, 4.24, 15.85], [-4.0, 2.83, 15.85], [-4.0, 1.41, 17.85], [-2.0, 0.0, 17.85], [-2.0, 4.24, 19.85], [-4.0, 2.83, 19.85], [-4.0, 1.41, 21.85], [-2.0, 5.66, 21.85], [-2.0, 4.24, 23.84], [-4.0, 2.83, 23.84], [-3.99, 1.43, 25.84], [-2.01, 5.64, 25.84], [-1.99, 4.39, 27.93], [-4.02, 2.68, 27.93], [-2.0, 5.14, 6.63], [-3.99, 1.94, 6.63], [-6.0, 4.23, 7.88], [-8.0, 2.85, 7.88], [-8.0, 1.42, 9.85], [-6.0, 0.0, 9.85], [-6.0, 4.25, 11.85], [-8.0, 2.83, 11.85], [0.0, 1.41, 13.85], [-6.0, 5.66, 13.85], [-6.0, 4.24, 15.85], [0.0, 2.83, 15.85], [0.0, 1.41, 17.85], [-6.0, 0.0, 17.85], [-6.0, 4.24, 19.85], [0.0, 2.83, 19.85], [0.0, 1.41, 21.85], [-6.0, 5.66, 21.85], [-6.0, 4.24, 23.86], [-0.0, 2.83, 23.86], [-8.01, 1.38, 25.84], [-6.0, 0.03, 25.84], [-6.03, 4.28, 27.83], [-7.99, 2.79, 27.83], [-6.0, 5.14, 6.63], [-7.99, 1.94, 6.63], [-5.67, 2.6, 41.35], [-0.34, 1.65, 41.15], [-7.0, 0.71, 39.1], [-7.01, 3.54, 39.06], [-5.67, 2.59, 36.8], [-0.34, 1.65, 36.8], [-7.01, 0.71, 34.55], [-7.01, 3.54, 34.56], [-5.68, 2.6, 32.27], [-0.33, 1.66, 32.28], [-7.01, 0.71, 29.94], [-7.01, 3.54, 30.13], [-0.33, 4.48, 41.35], [-3.0, 3.53, 41.15], [-1.67, 2.59, 39.1], [-1.67, 5.42, 39.06], [-0.34, 4.48, 36.8], [-3.01, 3.54, 36.8], [-1.67, 2.6, 34.55], [-1.67, 5.43, 34.56], [-0.33, 4.47, 32.27], [-3.01, 3.54, 32.31], [-1.74, 2.5, 30.01], [-1.61, 5.46, 30.17], [-3.0, 0.71, 41.35], [-5.67, 5.42, 41.15], [-4.34, 4.48, 39.1], [-4.34, 1.65, 39.06], [-3.01, 0.71, 36.8], [-5.67, 5.42, 36.8], [-4.34, 4.48, 34.55], [-4.34, 1.65, 34.56], [-3.01, 0.71, 32.31], [-5.68, 5.42, 32.28], [-4.27, 4.58, 30.01], [-4.4, 1.61, 30.17]], "largest_force_eV_per_A": 0.02}, "notes_on_the_results": {"warnings": ["Alone, the slab of Ge has states deep in its gap, as a face that isn't fully reconstructed does. Its bare levels, the dipole and the work may therefore be far from a real surface's, and so may the line-up where the crystals hardly bond."]}, "run_times": ["structure search with the learned potential PET-MAD and D3 (84 atoms): 107 s on 16 vCPUs (Intel Xeon).", "r²SCAN+rVV10 potentials and edges of a bulk crystal in our DFT code (2 atoms): 3 s on 16 vCPUs (AMD EPYC).", "HSE06 band edges of a bulk crystal in our DFT code (2 atoms): 4 s on 16 vCPUs (AMD EPYC).", "r²SCAN+rVV10 relaxation of a slab in our DFT code, 3 runs (36 to 84 atoms): 40 to 255 s each on 16 vCPUs (AMD EPYC).", "r²SCAN+rVV10 single point of a slab in our DFT code, 3 runs (36 to 84 atoms): 33 to 251 s each on 16 vCPUs (AMD EPYC)."]}